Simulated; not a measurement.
{"material": "Fm-3m Co(100) on R-3m MgCN₂(01-12)", "family": "metals on semiconductors and insulators", "design": {"substrate": "MgCN2", "film": "Co Fm-3m", "fit": 1}, "method": "One abrupt interface between two stoichiometric slabs in vacuum, at 0 K, with the film strained to the substrate. Indices are on the axes of each space group's standard setting. Each crystal was relaxed beforehand in r²SCAN+rVV10 in VASP. The learned potential PET-MAD ranked its faces and endings, and with D3 chose the arrangement, and but for magnetic metals and some other magnets set the film's thinning and inner displacements and each slab's far face, which DFT holds as they are. r²SCAN+rVV10 in our DFT code (PAW, 480 eV, dipole correction) relaxed up to 6 Å on each side of the interface, and the same atoms of each slab alone, for up to three pairs of endings. The values are those of the pair with the highest work of separation less the cost of its two cuts, which is the potential's less what the bare slabs gain in DFT. Band edges are those of the unstrained bulk crystals in HSE06, plus any spin–orbit shift from r²SCAN in VASP, lined up by the atoms' potentials in each slab's middle, and followed to the interface along any field there.", "check_against_measurements": {"summary": "The barriers were compared with published measurements on 249 pairs, whatever face was measured and with a pair's two barriers related by its measured gap, and were 0.45 eV off for electrons and 0.53 for holes (root mean square), with the largest misses on wide gaps. Their differences between two substrates under one metal beat predicting none, though for electrons only narrowly without the gaps of over 5 eV, but those between two metals on one substrate didn't: they were 0.44 eV off against 0.38, though 70% of those measured at 0.2 eV or more had the right sign. The works were compared with those of 62 pairs, mostly from liquid drops on ceramics or glass and then raised by 28% (the median by which the solid metals' calculated surface energies exceed their liquids' measured surface tensions), and were 0.76 J/m² too high on average, most of all on nitrides, SiC and diamond, and their differences were worse than predicting none (1.04 against 0.54 J/m²). The dipole is unchecked. Where two metals' barriers were calculated to differ by 0.65 eV or more, the measured difference was typically a third of that, so a ranking of metals is the calculation's, and may not hold in real contacts. The 25 electron barriers that were calculated at 0.6 eV or less, with 1.5 eV or more for holes, were 0.5 eV too low on average. About a fifth of the library was added after this comparison: most of its magnets, ordered alloys and semimetals, every crystal of over 24 atoms, and those with Pr, Nd or a noble gas. Eleven electron barriers with those metals, seven of them Cr's, were then 0.77 eV off, or 0.43 without Cr on BN, which was 2.2 eV too low. Three more were stopped unfinished.", "properties": {"electron barrier": {"bar": "missed, with an error in a change of substrate of 0.63 eV, against a bar of 0.40 and 1.31 for predicting no change", "least_change_taken_as_resolved": "0.65 eV"}, "hole barrier": {"bar": "missed, with an error in a change of substrate of 0.80 eV, against a bar of 0.40 and 1.71 for predicting no change", "least_change_taken_as_resolved": "0.8 eV"}}, "failed": {"a barrier's change between two metals on one substrate": "an error of 0.44 eV, against a bar of 0.40 and 0.38 for predicting no change", "work of separation": "an error in a change of 1.04 J/m², against a bar of 0.45 and 0.54 for predicting no change"}}, "warnings": ["Nothing tests how far the two crystals would react in time, or whether this interface could be grown. Other faces, endings or oxygen contents can give very different values."], "caution": "Some of these results are doubtful; see the notes after them.", "substrate": {"formula": "MgCN2", "space_group": "R-3m", "lattice_lengths_A": [3.243, 3.243, 14.116], "face": "(01-12)", "cells_in_the_ending": 1, "outer_planes_before_relaxing": "N, MgC at 0.5 Å, N at 0.9 Å, N at 2.6 Å", "on_the_relaxed_bare_face": "each element's outermost atom lies at a depth of 0.0 Å for N, 0.3 Å for C and 0.5 Å for Mg", "hse06_gap_eV": 5.03, "r2scan_rvv10_gap_without_spin_orbit_coupling_eV": 4.21, "spin_orbit_coupling_included": false, "bare_ionisation_energy_eV": 6.16, "bare_electron_affinity_eV": 1.13}, "film": {"formula": "Co", "space_group": "Fm-3m", "lattice_lengths_A": [3.502, 3.502, 3.502], "face": "(100)", "cells_in_the_ending": 1, "outer_planes_before_relaxing": "Co, Co at 1.8 Å", "note": "The lattice lengths are the unstrained crystal's, and the bare levels the strained film's.", "bare_work_function_eV": 4.46}, "fit": "8 cells of Co(100) on 3 of MgCN₂(01-12), with [011] along [01-1-1], in 49.3 Å² and 140 atoms; the film is strained by +2.2% and −1.8% in the plane and −0.2% along its normal", "values": {"electron_barrier_eV": 2.33, "hole_barrier_eV": 2.69, "work_of_separation_J_per_m2": 0.79, "shortest_distance_across_A": 2.06, "interface_dipole_eV": 1.0}, "standard_errors": {}, "definitions": {"electron_barrier_eV": "The substrate's conduction edge less the Fermi level.", "hole_barrier_eV": "The Fermi level less the substrate's valence edge.", "work_of_separation_J_per_m2": "The energy to part the interface into two relaxed slabs, with the film still strained.", "shortest_distance_across_A": "The shortest distance between an atom of the substrate and one of the film.", "interface_dipole_eV": "How far joining raises the film's levels against the substrate's, from where a common vacuum level puts them."}, "search": ["the learned potential PET-MAD, with D3's dispersion, relaxed 32 placings, and has a work of separation of 1.29 J/m² for this one", "MgCN₂ ends, before relaxing and in one cell of its face, in N, MgC at 0.5 Å, N at 0.9 Å, N at 2.6 Å", "the potential has no spin, and was given Ni in place of Co", "in the search, ferromagnetic Co kept its bulk's structure throughout"], "other_endings": [], "bonding": "shortest distance across 2.06 Å (Co–N, the film's atom first); contacts within 1.17 times their covalent radii and 0.7 Å of both atoms' shortest: Co–N 8.1 per nm² at 2.06–2.11 Å, Co–C 4.1 per nm² at 2.21–2.23 Å, Co–Mg 12.2 per nm² at 2.71–3.08 Å", "structure": {"cell_A": [[0.0, 5.064, 0.0], [-9.729, 0.0, 0.0], [0.0, 0.0, 43.2]], "symbols": "N Mg C N N Mg C N N Mg C N N Mg C N N Mg C N N Mg C N N Mg C N N Mg C N N Mg C N N Mg C N N Mg C N N Mg C N N Mg C N N Mg C N N Mg C N N Mg C N N Mg C N N Mg C N N Mg C N N Mg C N N Mg C N Co Co Co Co Co Co Co Co Co Co Co Co Co Co Co Co Co Co Co Co Co Co Co Co Co Co Co Co Co Co Co Co Co Co Co Co Co Co Co Co Co Co Co Co Co Co Co Co Co Co Co Co Co Co Co Co", "substrate_atoms": 84, "positions_from_the_learned_potential_A": [[-4.87, 2.48, 7.22], [-3.24, 3.78, 7.66], [-4.86, 1.31, 7.54], [-4.86, 0.13, 7.91], [-3.24, 3.56, 9.79], [-4.87, 4.95, 10.15], [-6.49, 2.41, 10.2], [-6.49, 1.26, 10.61], [-4.86, 4.58, 12.33], [-6.49, 0.91, 12.79], [-4.86, 3.44, 12.79], [-4.86, 2.3, 13.24], [-3.24, 0.56, 14.94], [-4.86, 1.95, 15.4], [-3.24, 4.48, 15.4], [-6.49, 3.34, 15.85], [-4.86, 1.59, 17.55], [-6.49, 2.99, 18.0], [-4.86, 0.46, 18.0], [-4.86, 4.38, 18.46], [-3.24, 2.64, 20.2], [-4.86, 4.0, 20.66], [-6.47, 1.5, 20.64], [-6.45, 0.36, 21.08], [-4.86, 3.71, 22.98], [-6.46, 0.05, 23.16], [-4.86, 2.9, 23.99], [-4.87, 1.52, 24.08], [-1.62, 2.48, 7.22], [-0.0, 3.78, 7.66], [-1.62, 1.31, 7.54], [-1.62, 0.13, 7.91], [-0.0, 3.56, 9.79], [-1.62, 4.95, 10.15], [-3.24, 2.41, 10.2], [-3.24, 1.26, 10.61], [-1.62, 4.58, 12.33], [-3.24, 0.91, 12.79], [-1.62, 3.44, 12.79], [-1.62, 2.3, 13.24], [-0.0, 0.56, 14.94], [-1.62, 1.95, 15.4], [-0.0, 4.48, 15.4], [-3.24, 3.34, 15.85], [-1.62, 1.59, 17.55], [-3.24, 2.99, 18.0], [-1.62, 0.46, 18.0], [-1.62, 4.38, 18.46], [-9.73, 2.64, 20.19], [-1.62, 4.04, 20.57], [-3.26, 1.5, 20.64], [-3.27, 0.36, 21.08], [-1.62, 3.68, 22.79], [-3.26, 0.05, 23.16], [-1.6, 2.55, 23.25], [-1.59, 1.37, 23.6], [-8.11, 2.48, 7.22], [-6.49, 3.78, 7.66], [-8.11, 1.31, 7.54], [-8.11, 0.13, 7.91], [-6.49, 3.56, 9.79], [-8.11, 4.95, 10.15], [-0.0, 2.41, 10.2], [-0.0, 1.26, 10.61], [-8.11, 4.58, 12.33], [0.0, 0.91, 12.79], [-8.11, 3.44, 12.79], [-8.11, 2.3, 13.24], [-6.49, 0.56, 14.94], [-8.11, 1.95, 15.4], [-6.49, 4.48, 15.4], [-9.73, 3.34, 15.85], [-8.11, 1.59, 17.55], [0.0, 2.99, 18.0], [-8.11, 0.46, 18.0], [-8.11, 4.38, 18.46], [-6.49, 2.64, 20.2], [-8.1, 4.04, 20.57], [-9.73, 1.5, 20.61], [-9.73, 0.35, 21.04], [-8.1, 3.68, 22.79], [-9.73, 0.0, 23.15], [-8.13, 2.55, 23.25], [-8.14, 1.37, 23.6], [-1.22, 3.63, 35.98], [-0.0, 4.9, 34.24], [-1.22, 3.63, 32.49], [-0.0, 4.9, 30.74], [-1.22, 3.63, 29.0], [-0.0, 4.9, 27.25], [-1.22, 3.63, 25.5], [-8.51, 3.63, 35.98], [-7.3, 4.9, 34.24], [-8.51, 3.63, 32.49], [-7.3, 4.9, 30.74], [-8.51, 3.63, 29.0], [-7.3, 4.9, 27.25], [-8.51, 3.63, 25.5], [-6.08, 3.63, 35.98], [-4.87, 4.9, 34.24], [-6.08, 3.63, 32.49], [-4.87, 4.9, 30.74], [-6.08, 3.63, 29.0], [-4.87, 4.9, 27.25], [-6.08, 3.63, 25.5], [-3.65, 3.63, 35.98], [-2.43, 4.9, 34.24], [-3.65, 3.63, 32.49], [-2.43, 4.9, 30.74], [-3.65, 3.63, 29.0], [-2.43, 4.9, 27.25], [-3.65, 3.63, 25.5], [-1.22, 1.1, 35.98], [-0.0, 2.37, 34.24], [-1.22, 1.1, 32.49], [-0.0, 2.37, 30.74], [-1.22, 1.1, 29.0], [-0.0, 2.37, 27.25], [-1.22, 1.1, 25.5], [-8.51, 1.1, 35.98], [-7.3, 2.37, 34.24], [-8.51, 1.1, 32.49], [-7.3, 2.37, 30.74], [-8.51, 1.1, 29.0], [-7.3, 2.37, 27.25], [-8.51, 1.1, 25.5], [-6.08, 1.1, 35.98], [-4.87, 2.37, 34.24], [-6.08, 1.1, 32.49], [-4.87, 2.37, 30.74], [-6.08, 1.1, 29.0], [-4.87, 2.37, 27.25], [-6.08, 1.1, 25.5], [-3.65, 1.1, 35.98], [-2.43, 2.37, 34.24], [-3.65, 1.1, 32.49], [-2.43, 2.37, 30.74], [-3.65, 1.1, 29.0], [-2.43, 2.37, 27.25], [-3.65, 1.1, 25.5]], "relaxed_positions_A": [[-4.87, 2.48, 7.22], [-3.24, 3.78, 7.66], [-4.86, 1.31, 7.54], [-4.86, 0.13, 7.91], [-3.24, 3.56, 9.79], [-4.87, 4.95, 10.15], [-6.49, 2.41, 10.2], [-6.49, 1.26, 10.61], [-4.86, 4.58, 12.33], [-6.49, 0.91, 12.79], [-4.86, 3.44, 12.79], [-4.86, 2.3, 13.24], [-3.24, 0.56, 14.94], [-4.86, 1.95, 15.4], [-3.24, 4.48, 15.4], [-6.49, 3.34, 15.85], [-4.86, 1.59, 17.55], [-6.49, 2.99, 18.0], [-4.86, 0.46, 18.0], [-4.86, 4.38, 18.46], [-3.23, 2.6, 20.18], [-4.86, 3.93, 20.7], [-6.46, 1.46, 20.61], [-6.44, 0.32, 21.05], [-4.86, 3.66, 22.98], [-6.44, 0.08, 23.17], [-4.86, 2.78, 23.94], [-4.86, 1.44, 23.99], [-1.62, 2.48, 7.22], [-0.0, 3.78, 7.66], [-1.62, 1.31, 7.54], [-1.62, 0.13, 7.91], [-0.0, 3.56, 9.79], [-1.62, 4.95, 10.15], [-3.24, 2.41, 10.2], [-3.24, 1.26, 10.61], [-1.62, 4.58, 12.33], [-3.24, 0.91, 12.79], [-1.62, 3.44, 12.79], [-1.62, 2.3, 13.24], [0.0, 0.56, 14.94], [-1.62, 1.95, 15.4], [0.0, 4.48, 15.4], [-3.24, 3.34, 15.85], [-1.62, 1.59, 17.55], [-3.24, 2.99, 18.0], [-1.62, 0.46, 18.0], [-1.62, 4.38, 18.46], [-9.73, 2.63, 20.17], [-1.63, 4.02, 20.59], [-3.26, 1.46, 20.61], [-3.29, 0.32, 21.05], [-1.62, 3.73, 22.8], [-3.29, 0.08, 23.17], [-1.6, 2.55, 23.12], [-1.59, 1.37, 23.44], [-8.11, 2.48, 7.22], [-6.49, 3.78, 7.66], [-8.11, 1.31, 7.54], [-8.11, 0.13, 7.91], [-6.49, 3.56, 9.79], [-8.11, 4.95, 10.15], [-0.0, 2.41, 10.2], [-0.0, 1.26, 10.61], [-8.11, 4.58, 12.33], [0.0, 0.91, 12.79], [-8.11, 3.44, 12.79], [-8.11, 2.3, 13.24], [-6.49, 0.56, 14.94], [-8.11, 1.95, 15.4], [-6.49, 4.48, 15.4], [-9.73, 3.34, 15.85], [-8.11, 1.59, 17.55], [0.0, 2.99, 18.0], [-8.11, 0.46, 18.0], [-8.11, 4.38, 18.46], [-6.5, 2.6, 20.18], [-8.1, 4.02, 20.59], [-9.73, 1.48, 20.57], [-9.73, 0.32, 20.97], [-8.1, 3.72, 22.8], [-9.73, 0.02, 23.11], [-8.13, 2.55, 23.12], [-8.14, 1.37, 23.45], [-1.22, 3.68, 36.02], [-0.0, 4.95, 34.27], [-1.22, 3.68, 32.52], [-0.0, 4.95, 30.78], [-1.21, 3.69, 29.03], [-0.0, 4.99, 27.25], [-1.24, 3.73, 25.58], [-8.51, 3.68, 36.02], [-7.3, 4.95, 34.27], [-8.51, 3.68, 32.52], [-7.3, 4.95, 30.78], [-8.52, 3.69, 29.03], [-7.3, 4.95, 27.29], [-8.49, 3.73, 25.59], [-6.08, 3.68, 36.02], [-4.87, 4.95, 34.27], [-6.08, 3.68, 32.52], [-4.87, 4.95, 30.78], [-6.09, 3.68, 29.05], [-4.87, 4.92, 27.33], [-6.05, 3.65, 25.61], [-3.65, 3.68, 36.02], [-2.43, 4.95, 34.27], [-3.65, 3.68, 32.52], [-2.43, 4.95, 30.78], [-3.64, 3.68, 29.05], [-2.43, 4.95, 27.29], [-3.68, 3.64, 25.61], [-1.22, 1.15, 36.02], [-0.0, 2.42, 34.27], [-1.22, 1.15, 32.52], [-0.0, 2.42, 30.78], [-1.21, 1.15, 29.03], [-0.0, 2.43, 27.24], [-1.26, 1.19, 25.52], [-8.51, 1.15, 36.02], [-7.3, 2.42, 34.27], [-8.51, 1.15, 32.52], [-7.3, 2.42, 30.78], [-8.52, 1.15, 29.03], [-7.3, 2.41, 27.29], [-8.47, 1.19, 25.52], [-6.08, 1.15, 36.02], [-4.87, 2.42, 34.27], [-6.08, 1.15, 32.52], [-4.87, 2.42, 30.78], [-6.09, 1.14, 29.05], [-4.87, 2.42, 27.35], [-6.04, 1.11, 25.65], [-3.65, 1.15, 36.02], [-2.43, 2.42, 34.27], [-3.65, 1.15, 32.52], [-2.43, 2.42, 30.78], [-3.64, 1.14, 29.05], [-2.43, 2.42, 27.29], [-3.69, 1.11, 25.65]], "largest_force_eV_per_A": 0.066}, "notes_on_the_results": {"known_limit": "Against measurements of liquid metals on crystals with a gap, this method's works of separation did worse than predicting no change. They are those of ideal, clean faces, and can be many times the measured ones, above all on diamond, SiC and nitrides. Our DFT code often warns that a k-mesh, which is shifted off Γ, lacks the crystal's symmetry. For 107 bulk crystals with that warning, the HSE06 gaps were within 0.1 eV of VASP's. Its effect on the slabs is untested. "}, "run_times": ["structure search with the learned potential PET-MAD and D3 (140 atoms): 445 s on 16 vCPUs (AMD EPYC).", "r²SCAN+rVV10 potentials and edges of a bulk crystal in our DFT code (4 atoms): 4 s on 16 vCPUs (AMD EPYC).", "HSE06 band edges of a bulk crystal in our DFT code (4 atoms): 6 s on 16 vCPUs (AMD EPYC).", "r²SCAN+rVV10 relaxation of a slab in our DFT code, 3 runs (56 to 140 atoms): 58 to 2,004 s each on 16 vCPUs (AMD EPYC).", "r²SCAN+rVV10 single point of a slab in our DFT code (140 atoms): 291 s on 60 vCPUs (Intel Xeon).", "r²SCAN+rVV10 single point of a slab in our DFT code, 2 runs (56 to 84 atoms): 56 to 66 s each on 16 vCPUs (AMD EPYC, Intel Xeon).", "r²SCAN+rVV10 single point of a slab in our DFT code, with no result as it stopped with an error, 2 runs: 395 to 398 s each on 16 vCPUs (AMD EPYC)."]}